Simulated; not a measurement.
{"series": "Pairs of Si on a site of C with a defect on a site of C in 4H-SiC, at the charge +1", "what_changes": "the partner", "about": "These values are gathered from the members' own records, and the series may have further members that aren't given here. A pair of members is compared in the methods that have both. The methods disagree on it if two put it in opposite orders, each by more than any stated margin, and it's otherwise too close to tell if one is within that margin. Signs are counted likewise. A percentage is null where the mean size is within the margin. Agreement between methods doesn't show that they're right.", "quantities": [{"quantity": "the relaxation volume with the Fermi level tied to the conduction band's edge, in Å³", "methods_and_checks": ["Plane-wave PAW DFT, from supercells' stresses, with each method on its own lattice. Against measurements, and as a share of their mean size, HSE06 missed the volumes of 12 dopants in Si, Ge, GaAs and diamond by 20% on average, the pressure shifts of 16 levels in Si, Ge, GaAs and InP by 19%, and the traceless dipoles of 6 defects in Si and diamond by 26%, with every clear sign right. Most of those levels' shifts are largely the band's own. No other host was checked, and so no oxide or nitride."], "members": [{"member": "B on a site of C", "HSE06": 17.2, "DD-r²SCAN": 17.7, "r²SCAN": 18.2}, {"member": "F on a site of C", "HSE06": 18.6, "DD-r²SCAN": 18.9, "r²SCAN": 19.2}, {"member": "Si on a site of C", "HSE06": 29.0, "DD-r²SCAN": 29.4, "r²SCAN": 29.8}, {"member": "a vacancy of C", "HSE06": 13.3, "DD-r²SCAN": 13.8, "r²SCAN": 13.9}], "agreement": {"margin": 0.7, "all methods": {"on_each_member's_sign": {"agree": 4, "disagree": 0}, "on_each_pair's_order": {"agree": 6, "disagree": 0}}, "DD-r²SCAN against HSE06": {"on_each_member's_sign": {"agree": 4, "disagree": 0}, "on_each_pair's_order": {"agree": 6, "disagree": 0}, "mean_difference": 0.425, "mean_absolute_difference_as_percent_of_the_mean_size": 2.2, "mean_absolute_difference_in_changes_between_members_as_percent_of_their_mean_size": 1.4}, "r²SCAN against HSE06": {"on_each_member's_sign": {"agree": 4, "disagree": 0}, "on_each_pair's_order": {"agree": 6, "disagree": 0}, "mean_difference": 0.75, "mean_absolute_difference_as_percent_of_the_mean_size": 3.8, "mean_absolute_difference_in_changes_between_members_as_percent_of_their_mean_size": 2.9}}}]}